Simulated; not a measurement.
{"material": "R-3c Al₂O₃(0001) on Fm-3m NaBr(110)", "family": "junctions of semiconductors and insulators", "design": {"substrate": "NaBr", "film": "Al2O3", "fit": 1}, "method": "One abrupt interface between two stoichiometric slabs in vacuum, at 0 K, with the film strained to the substrate. Indices are on the axes of each space group's standard setting. Each crystal was relaxed beforehand in r²SCAN+rVV10 in VASP. The learned potential PET-MAD ranked its faces and endings, and with D3 chose the arrangement, and but for magnetic metals and some other magnets set the film's thinning and inner displacements and each slab's far face, which DFT holds as they are. r²SCAN+rVV10 in our DFT code (PAW, 480 eV, dipole correction) relaxed up to 6 Å on each side of the interface, and the same atoms of each slab alone, for up to three pairs of endings. The values are those of the pair with the highest work of separation less the cost of its two cuts, which is the potential's less what the bare slabs gain in DFT. Band edges are those of the unstrained bulk crystals in HSE06, plus any spin–orbit shift from r²SCAN in VASP, lined up by the atoms' potentials in each slab's middle, and followed to the interface along any field there.", "check_against_measurements": {"summary": "The valence offsets were compared with published measurements on 103 pairs, whatever face was measured, and the conduction offsets on 40, many of them derived from measured gaps. They were 0.91 and 0.93 eV off (root mean square). Half of the valence offsets were within 0.38 eV, but 19 missed by over 1 eV, and the worst by 3.9 eV. Sorted afterwards, those with a face that is said to be made neutral by a partly filled plane, or with a warning of a field, did no better than predicting no change, and those with a gap of over 6 eV were about 1.2 eV off. The work and the dipole are unchecked. About a fifth of the library was added after this comparison: most of its magnets, ordered alloys and semimetals, every crystal of over 24 atoms, and those with Pr, Nd or a noble gas.", "properties": {"valence offset": {"bar": "missed, with a mean error in a change of 0.92 eV, against a bar of 0.35 and 1.76 for predicting no change", "least_change_taken_as_resolved": "0.95 eV"}, "conduction offset": {"bar": "missed, with a mean error in a change of 0.70 eV, against a bar of 0.35 and 1.42 for predicting no change", "least_change_taken_as_resolved": "0.95 eV"}}}, "known_limit": "Our DFT code often warns that a k-mesh, which is shifted off Γ, lacks the crystal's symmetry. For 107 bulk crystals with that warning, the HSE06 gaps were within 0.1 eV of VASP's. Its effect on the slabs is untested.", "warnings": ["Nothing tests how far the two crystals would react in time, or whether this interface could be grown. Other faces, endings or oxygen contents can give very different values."], "caution": "Some of these results are doubtful; see the notes after them.", "substrate": {"formula": "NaBr", "space_group": "Fm-3m", "lattice_lengths_A": [5.89, 5.89, 5.89], "face": "(110)", "cells_in_the_ending": 1, "outer_planes_before_relaxing": "NaBr, NaBr at 2.1 Å", "on_the_relaxed_bare_face": "each element's outermost atom lies at a depth of 0.0 Å for Br and 0.2 Å for Na", "hse06_gap_eV": 5.34, "r2scan_rvv10_gap_without_spin_orbit_coupling_eV": 5.01, "spin_orbit_coupling_included": true, "bare_ionisation_energy_eV": 6.92, "bare_electron_affinity_eV": 1.58}, "film": {"formula": "Al2O3", "space_group": "R-3c", "lattice_lengths_A": [4.749, 4.749, 12.952], "face": "(0001)", "cells_in_the_ending": 1, "outer_planes_before_relaxing": "Al, O₃ at 0.8 Å, Al at 1.7 Å, Al at 2.2 Å", "on_the_relaxed_bare_face": "each element's outermost atom lies at a depth of 0.0 Å for Al and 0.1 Å for O", "note": "The lattice lengths are the unstrained crystal's, and the bare levels the strained film's.", "hse06_gap_eV": 8.2, "r2scan_rvv10_gap_without_spin_orbit_coupling_eV": 7.18, "spin_orbit_coupling_included": false, "bare_ionisation_energy_eV": 7.64, "bare_electron_affinity_eV": -0.56}, "fit": "5 cells of Al₂O₃(0001) on 4 of NaBr(110), with [10-10] along [1-10], in 98.1 Å² and 272 atoms; the film is strained by +1.3% and −0.8% in the plane and +0.0% along its normal", "values": {"valence_offset_eV": -1.0, "conduction_offset_eV": 1.86, "work_of_separation_J_per_m2": 1.01, "shortest_distance_across_A": 2.29, "interface_dipole_eV": -0.28, "alignment": "straddling (type I), with the lower conduction edge in NaBr and the higher valence edge in NaBr"}, "standard_errors": {}, "definitions": {"valence_offset_eV": "The film's valence edge less the substrate's.", "conduction_offset_eV": "The film's conduction edge less the substrate's.", "work_of_separation_J_per_m2": "The energy to part the interface into two relaxed slabs, with the film still strained.", "shortest_distance_across_A": "The shortest distance between an atom of the substrate and one of the film.", "interface_dipole_eV": "How far joining raises the film's levels against the substrate's, from where a common vacuum level puts them."}, "search": ["the learned potential PET-MAD, with D3's dispersion, relaxed 32 placings, and has a work of separation of 1.05 J/m² for this one", "NaBr ends, before relaxing and in one cell of its face, in NaBr, NaBr at 2.1 Å", "Al₂O₃ ends, before relaxing and in one cell of its face, in Al, O₃ at 0.8 Å, Al at 1.7 Å, Al at 2.2 Å"], "other_endings": [], "bonding": "shortest distance across 2.29 Å (O–Na, the film's atom first); contacts within 1.17 times their covalent radii and 0.7 Å of both atoms' shortest: O–Na 12.2 per nm² at 2.29–2.65 Å, Al–Br 4.1 per nm² at 2.37–2.43 Å, Al–Na 2.0 per nm² at 3.02–3.08 Å", "structure": {"cell_A": [[-8.33, 0.0, 0.0], [-4.165, -11.78, 0.0], [0.0, 0.0, 48.0]], "symbols": "Na Br Na Br Na Br Na Br Na Br Na Br Na Br Na Br Na Br Na Br Na Br Na Br Na Br Na Br Na Br Na Br Na Br Na Br Na Br Na Br Na Br Na Br Na Br Na Br Na Br Na Br Na Br Na Br Na Br Na Br Na Br Na Br Na Br Na Br Na Br Na Br Al O O O Al Al O O O Al Al O O O Al Al O O O Al Al O O O Al Al O O O Al Al O O O Al Al O O O Al Al O O O Al Al O O O Al Al O O O Al Al O O O Al Al O O O Al Al O O O Al Al O O O Al Al O O O Al Al O O O Al Al O O O Al Al O O O Al Al O O O Al Al O O O Al Al O O O Al Al O O O Al Al O O O Al Al O O O Al Al O O O Al Al O O O Al Al O O O Al Al O O O Al Al O O O Al Al O O O Al Al O O O Al Al O O O Al Al O O O Al Al O O O Al Al O O O Al Al O O O Al Al O O O Al Al O O O Al Al O O O Al", "substrate_atoms": 72, "positions_from_the_learned_potential_A": [[-8.33, -5.89, 6.84], [-8.32, -2.95, 6.61], [-6.24, -2.94, 8.64], [-6.25, -5.89, 8.77], [-8.33, -5.89, 10.85], [-8.33, -2.95, 10.8], [-6.25, -2.95, 12.9], [-6.25, -5.89, 12.9], [-8.33, -5.89, 14.99], [-8.33, -2.95, 14.99], [-6.25, -2.95, 17.07], [-6.25, -5.89, 17.07], [-8.36, -5.89, 19.27], [-8.37, -2.99, 19.2], [-6.2, -2.94, 21.07], [-6.12, -5.88, 21.37], [-6.73, -5.83, 24.2], [-8.29, -3.29, 23.19], [-4.17, -5.89, 6.84], [-4.16, -2.95, 6.61], [-2.07, -2.94, 8.64], [-2.08, -5.89, 8.77], [-4.17, -5.89, 10.85], [-4.16, -2.95, 10.8], [-2.08, -2.95, 12.9], [-2.08, -5.89, 12.9], [-4.16, -5.89, 14.99], [-4.16, -2.95, 14.99], [-2.08, -2.95, 17.07], [-2.08, -5.89, 17.07], [-4.13, -5.89, 19.19], [-4.13, -2.96, 19.17], [-2.14, -2.86, 21.24], [-2.22, -5.96, 21.43], [-2.82, -6.88, 24.2], [-4.19, -1.66, 23.32], [-8.33, -11.78, 6.84], [-8.32, -8.84, 6.61], [-6.24, -8.83, 8.64], [-2.08, -0.0, 8.77], [-4.17, -0.0, 10.85], [-8.33, -8.84, 10.8], [-6.25, -8.84, 12.9], [-2.08, 0.0, 12.9], [-4.16, 0.0, 14.99], [-8.33, -8.84, 14.99], [-6.25, -8.84, 17.07], [-6.25, -11.78, 17.07], [-8.35, -11.77, 19.15], [-8.33, -8.79, 19.16], [-6.18, -8.78, 21.06], [-6.27, -11.67, 21.13], [-6.9, -10.82, 24.01], [-8.33, -8.37, 23.23], [-4.17, -11.78, 6.84], [-4.16, -8.84, 6.61], [-10.4, -8.83, 8.64], [-6.25, -0.0, 8.77], [-0.0, -0.0, 10.85], [-4.16, -8.84, 10.8], [-10.41, -8.84, 12.9], [-6.25, 0.0, 12.9], [0.0, 0.0, 14.99], [-4.16, -8.84, 14.99], [-10.41, -8.84, 17.07], [-10.41, -11.78, 17.07], [-0.04, -0.01, 19.12], [-4.14, -8.81, 19.12], [-10.42, -8.95, 21.09], [-6.34, -0.05, 21.09], [-6.92, -0.84, 24.01], [-4.12, -9.74, 23.32], [-8.4, -3.51, 41.39], [-6.9, -4.29, 41.21], [-9.85, -4.36, 41.2], [-8.44, -6.54, 41.2], [-7.01, -5.85, 40.33], [-1.45, -1.14, 40.06], [-5.71, -5.11, 39.06], [-7.01, -7.31, 39.06], [-8.3, -5.11, 39.07], [-8.4, -3.49, 38.19], [-6.99, -5.85, 37.73], [-9.66, -4.21, 36.89], [-8.38, -2.04, 36.88], [-7.11, -4.21, 36.88], [-9.78, -5.85, 36.05], [-8.38, -3.49, 35.56], [-8.5, -5.12, 34.72], [-1.45, -2.58, 34.73], [-6.88, -7.48, 34.73], [-7.0, -5.84, 33.89], [-5.6, -3.49, 33.41], [-8.27, -6.57, 32.57], [-7.0, -4.4, 32.57], [-5.73, -6.57, 32.56], [-8.39, -3.49, 31.73], [-6.99, -5.84, 31.25], [-7.11, -2.76, 30.4], [-8.39, -4.93, 30.41], [-1.33, -2.77, 30.42], [-9.75, -5.83, 29.56], [-8.38, -3.47, 29.07], [-6.89, -4.22, 28.26], [-9.76, -4.39, 28.24], [-8.5, -6.56, 28.23], [-7.04, -5.81, 27.23], [-5.66, -3.46, 26.95], [-5.72, -5.06, 26.1], [-6.97, -7.33, 26.09], [-8.32, -5.1, 26.04], [-8.41, -3.43, 25.58], [-4.23, -5.86, 41.39], [-2.74, -6.64, 41.21], [-5.68, -6.71, 41.2], [-4.27, -8.9, 41.2], [-11.17, -8.21, 40.33], [-5.61, -3.49, 40.06], [-9.88, -7.47, 39.06], [-11.17, -9.67, 39.06], [-4.13, -7.46, 39.07], [-4.23, -5.84, 38.19], [-11.16, -8.2, 37.73], [-5.5, -6.57, 36.89], [-4.22, -4.4, 36.88], [-2.95, -6.57, 36.88], [-5.62, -8.2, 36.05], [-4.21, -5.84, 35.56], [-4.34, -7.48, 34.72], [-5.61, -4.93, 34.73], [-11.05, -9.83, 34.73], [-11.17, -8.2, 33.89], [-9.77, -5.85, 33.41], [-4.11, -8.93, 32.57], [-2.83, -6.75, 32.57], [-9.89, -8.92, 32.56], [-4.23, -5.85, 31.73], [-11.16, -8.2, 31.25], [-2.95, -5.12, 30.4], [-4.22, -7.29, 30.41], [-5.49, -5.12, 30.42], [-5.62, -8.23, 29.55], [-4.21, -5.86, 29.22], [-2.8, -6.57, 28.2], [-5.55, -6.68, 28.18], [-4.33, -8.92, 28.24], [-11.15, -8.23, 27.24], [-9.73, -5.81, 26.93], [-9.84, -7.41, 26.08], [-11.07, -9.69, 26.15], [-4.17, -7.45, 26.11], [-4.23, -5.77, 26.67], [-4.23, -10.58, 41.39], [-11.07, -11.35, 41.21], [-5.68, -11.42, 41.2], [-8.44, -1.83, 41.2], [-7.01, -1.14, 40.33], [-5.61, -8.21, 40.06], [-5.71, -0.4, 39.06], [-7.01, -2.6, 39.06], [-8.3, -0.39, 39.07], [-4.23, -10.55, 38.19], [-6.99, -1.14, 37.73], [-5.5, -11.28, 36.89], [-4.22, -9.11, 36.88], [-11.28, -11.28, 36.88], [-1.45, -1.14, 36.05], [-4.21, -10.55, 35.56], [-0.17, -0.41, 34.72], [-5.61, -9.65, 34.73], [-6.88, -2.77, 34.73], [-7.0, -1.13, 33.89], [-9.77, -10.56, 33.41], [-8.27, -1.86, 32.57], [-11.16, -11.47, 32.57], [-5.73, -1.86, 32.56], [-4.23, -10.56, 31.73], [-6.99, -1.13, 31.25], [-11.28, -9.83, 30.4], [-8.39, -0.22, 30.41], [-5.49, -9.83, 30.42], [-1.46, -1.13, 29.55], [-4.2, -10.57, 29.08], [-11.04, -11.31, 28.24], [-5.61, -11.44, 28.23], [-8.47, -1.83, 28.22], [-7.0, -1.11, 27.23], [-9.74, -10.58, 26.97], [-5.67, -0.37, 26.06], [-6.97, -2.59, 26.08], [-8.33, -0.35, 26.0], [-4.19, -10.43, 25.64], [-8.4, -8.22, 41.39], [-6.9, -9.0, 41.21], [-9.85, -9.07, 41.2], [-8.44, -11.25, 41.2], [-7.01, -10.56, 40.33], [-9.78, -5.85, 40.06], [-5.71, -9.82, 39.06], [-2.84, -0.24, 39.06], [-8.3, -9.82, 39.07], [-8.4, -8.2, 38.19], [-6.99, -10.56, 37.73], [-9.66, -8.93, 36.89], [-8.38, -6.75, 36.88], [-7.11, -8.92, 36.88], [-9.78, -10.56, 36.05], [-8.38, -8.2, 35.56], [-8.5, -9.83, 34.72], [-9.78, -7.29, 34.73], [-2.72, -0.41, 34.73], [-7.0, -10.55, 33.89], [-5.6, -8.2, 33.41], [-8.27, -11.28, 32.57], [-7.0, -9.11, 32.57], [-5.73, -11.28, 32.56], [-8.39, -8.2, 31.73], [-6.99, -10.55, 31.25], [-7.11, -7.48, 30.4], [-8.39, -9.65, 30.41], [-9.66, -7.48, 30.42], [-9.78, -10.56, 29.57], [-8.38, -8.21, 29.09], [-6.88, -8.91, 28.25], [-9.77, -9.09, 28.26], [-8.47, -11.29, 28.24], [-7.0, -10.56, 27.25], [-5.61, -8.2, 26.93], [-5.72, -9.77, 26.08], [-2.79, -0.27, 26.06], [-8.32, -9.87, 26.11], [-8.39, -8.23, 25.64], [-4.23, -1.15, 41.39], [-2.74, -1.93, 41.21], [-5.68, -2.0, 41.2], [-4.27, -4.19, 41.2], [-2.84, -3.5, 40.33], [-9.78, -10.56, 40.06], [-1.55, -2.75, 39.06], [-2.84, -4.96, 39.06], [-4.13, -2.75, 39.07], [-4.23, -1.13, 38.19], [-2.83, -3.49, 37.73], [-5.5, -1.86, 36.89], [-8.38, -11.47, 36.88], [-2.95, -1.86, 36.88], [-5.62, -3.49, 36.05], [-4.21, -1.13, 35.56], [-4.34, -2.76, 34.72], [-5.61, -0.22, 34.73], [-2.72, -5.12, 34.73], [-2.84, -3.49, 33.89], [-1.44, -1.14, 33.41], [-4.11, -4.21, 32.57], [-2.83, -2.04, 32.57], [-1.56, -4.21, 32.56], [-4.23, -1.14, 31.73], [-2.83, -3.49, 31.25], [-2.95, -0.41, 30.4], [-4.22, -2.58, 30.41], [-5.49, -0.41, 30.42], [-5.65, -3.46, 29.57], [-4.2, -1.14, 29.08], [-2.71, -1.87, 28.26], [-5.61, -2.06, 28.27], [-4.28, -4.37, 28.14], [-2.78, -3.46, 27.19], [-1.41, -1.09, 26.93], [-1.52, -2.67, 26.09], [-2.77, -5.01, 26.08], [-4.18, -2.8, 26.21], [-4.19, -1.2, 25.64]], "relaxed_positions_A": [[-8.33, -5.89, 6.84], [-8.32, -2.95, 6.61], [-6.24, -2.94, 8.64], [-6.25, -5.89, 8.77], [-8.33, -5.89, 10.85], [-8.33, -2.95, 10.8], [-6.25, -2.95, 12.9], [-6.25, -5.89, 12.9], [-8.33, -5.89, 14.99], [-8.33, -2.95, 14.99], [-6.25, -2.95, 17.07], [-6.25, -5.89, 17.07], [-8.37, -5.89, 19.32], [-8.37, -2.99, 19.19], [-6.2, -2.94, 21.1], [-6.13, -5.88, 21.35], [-6.72, -5.84, 24.2], [-8.29, -3.3, 23.19], [-4.17, -5.89, 6.84], [-4.16, -2.95, 6.61], [-2.07, -2.94, 8.64], [-2.08, -5.89, 8.77], [-4.17, -5.89, 10.85], [-4.16, -2.95, 10.8], [-2.08, -2.95, 12.9], [-2.08, -5.89, 12.9], [-4.16, -5.89, 14.99], [-4.16, -2.95, 14.99], [-2.08, -2.95, 17.07], [-2.08, -5.89, 17.07], [-4.14, -5.89, 19.2], [-4.14, -2.96, 19.16], [-2.15, -2.86, 21.27], [-2.24, -5.95, 21.44], [-2.8, -6.85, 24.23], [-4.19, -1.64, 23.31], [-8.33, -11.78, 6.84], [-8.32, -8.84, 6.61], [-6.24, -8.83, 8.64], [-2.08, -0.0, 8.77], [-4.17, -0.0, 10.85], [-8.33, -8.84, 10.8], [-6.25, -8.84, 12.9], [-2.08, 0.0, 12.9], [-4.16, 0.0, 14.99], [-8.33, -8.84, 14.99], [-6.25, -8.84, 17.07], [-6.25, -11.78, 17.07], [-8.35, -11.77, 19.17], [-8.34, -8.79, 19.16], [-6.18, -8.79, 21.08], [-6.27, -11.67, 21.12], [-6.9, -10.78, 24.07], [-8.33, -8.36, 23.23], [-4.17, -11.78, 6.84], [-4.16, -8.84, 6.61], [-10.4, -8.83, 8.64], [-6.25, -0.0, 8.77], [-0.0, -0.0, 10.85], [-4.16, -8.84, 10.8], [-10.41, -8.84, 12.9], [-6.25, 0.0, 12.9], [0.0, 0.0, 14.99], [-4.16, -8.84, 14.99], [-10.41, -8.84, 17.07], [-10.41, -11.78, 17.07], [-0.05, -0.01, 19.13], [-4.15, -8.81, 19.11], [-10.44, -8.95, 21.12], [-6.35, -0.05, 21.08], [-6.91, -0.87, 24.07], [-4.14, -9.74, 23.32], [-8.39, -3.51, 41.39], [-6.9, -4.29, 41.21], [-9.84, -4.36, 41.2], [-8.43, -6.54, 41.21], [-7.0, -5.85, 40.33], [-1.44, -1.14, 40.06], [-5.7, -5.11, 39.06], [-7.0, -7.31, 39.06], [-8.29, -5.11, 39.07], [-8.39, -3.49, 38.19], [-6.98, -5.85, 37.73], [-9.65, -4.22, 36.89], [-8.38, -2.04, 36.89], [-7.11, -4.21, 36.88], [-9.77, -5.85, 36.05], [-8.37, -3.49, 35.57], [-8.49, -5.12, 34.72], [-1.44, -2.58, 34.73], [-6.87, -7.48, 34.73], [-7.0, -5.84, 33.89], [-5.6, -3.49, 33.41], [-8.26, -6.57, 32.58], [-6.99, -4.4, 32.57], [-5.72, -6.57, 32.57], [-8.39, -3.49, 31.73], [-6.98, -5.84, 31.25], [-7.11, -2.76, 30.41], [-8.38, -4.94, 30.41], [-1.32, -2.77, 30.42], [-9.75, -5.83, 29.56], [-8.38, -3.47, 29.08], [-6.89, -4.22, 28.25], [-9.76, -4.39, 28.24], [-8.49, -6.56, 28.23], [-7.03, -5.81, 27.23], [-5.64, -3.46, 26.94], [-5.71, -5.06, 26.1], [-6.96, -7.33, 26.09], [-8.32, -5.11, 26.04], [-8.4, -3.43, 25.58], [-4.22, -5.87, 41.39], [-2.73, -6.64, 41.21], [-5.67, -6.71, 41.2], [-4.26, -8.9, 41.21], [-11.17, -8.21, 40.33], [-5.61, -3.5, 40.06], [-9.87, -7.47, 39.06], [-11.16, -9.67, 39.06], [-4.12, -7.46, 39.07], [-4.23, -5.84, 38.19], [-11.15, -8.21, 37.73], [-5.49, -6.57, 36.89], [-4.21, -4.4, 36.89], [-2.94, -6.57, 36.88], [-5.61, -8.21, 36.05], [-4.21, -5.84, 35.57], [-4.33, -7.48, 34.72], [-5.6, -4.94, 34.73], [-11.04, -9.84, 34.73], [-11.16, -8.2, 33.89], [-9.76, -5.85, 33.41], [-4.1, -8.93, 32.58], [-2.82, -6.76, 32.57], [-9.88, -8.93, 32.57], [-4.22, -5.85, 31.73], [-11.15, -8.2, 31.25], [-2.94, -5.12, 30.41], [-4.22, -7.29, 30.41], [-5.49, -5.12, 30.42], [-5.61, -8.23, 29.56], [-4.2, -5.86, 29.22], [-2.79, -6.57, 28.2], [-5.55, -6.68, 28.18], [-4.32, -8.93, 28.24], [-11.14, -8.23, 27.24], [-9.72, -5.81, 26.93], [-9.84, -7.41, 26.08], [-11.06, -9.69, 26.14], [-4.16, -7.45, 26.11], [-4.22, -5.78, 26.68], [-4.22, -10.58, 41.39], [-11.06, -11.36, 41.21], [-5.67, -11.43, 41.2], [-8.43, -1.83, 41.21], [-7.0, -1.14, 40.33], [-5.61, -8.21, 40.06], [-5.7, -0.4, 39.06], [-7.0, -2.6, 39.06], [-8.29, -0.4, 39.07], [-4.23, -10.56, 38.19], [-6.98, -1.14, 37.73], [-5.49, -11.28, 36.89], [-4.21, -9.11, 36.89], [-11.27, -11.28, 36.88], [-1.44, -1.14, 36.05], [-4.21, -10.56, 35.57], [-0.16, -0.41, 34.72], [-5.6, -9.65, 34.73], [-6.87, -2.77, 34.73], [-7.0, -1.13, 33.89], [-9.76, -10.56, 33.41], [-8.26, -1.86, 32.58], [-11.15, -11.47, 32.57], [-5.72, -1.86, 32.57], [-4.22, -10.56, 31.73], [-6.98, -1.13, 31.25], [-11.27, -9.83, 30.41], [-8.38, -0.22, 30.41], [-5.49, -9.84, 30.42], [-1.45, -1.13, 29.55], [-4.19, -10.57, 29.08], [-11.03, -11.31, 28.24], [-5.6, -11.45, 28.23], [-8.46, -1.83, 28.22], [-6.99, -1.11, 27.24], [-9.73, -10.58, 26.97], [-5.66, -0.37, 26.07], [-6.96, -2.6, 26.08], [-8.32, -0.35, 26.01], [-4.19, -10.43, 25.64], [-8.39, -8.22, 41.39], [-6.9, -9.0, 41.21], [-9.84, -9.07, 41.2], [-8.43, -11.26, 41.21], [-7.0, -10.57, 40.33], [-9.77, -5.85, 40.06], [-5.7, -9.82, 39.06], [-2.83, -0.24, 39.06], [-8.29, -9.82, 39.07], [-8.39, -8.2, 38.19], [-6.98, -10.56, 37.73], [-9.65, -8.93, 36.89], [-8.38, -6.76, 36.89], [-7.11, -8.93, 36.88], [-9.77, -10.56, 36.05], [-8.37, -8.2, 35.57], [-8.49, -9.83, 34.72], [-9.77, -7.29, 34.73], [-2.71, -0.41, 34.73], [-7.0, -10.56, 33.89], [-5.6, -8.2, 33.41], [-8.26, -11.28, 32.58], [-6.99, -9.11, 32.57], [-5.72, -11.28, 32.57], [-8.39, -8.21, 31.73], [-6.98, -10.56, 31.25], [-7.11, -7.48, 30.41], [-8.38, -9.65, 30.41], [-9.65, -7.48, 30.42], [-9.77, -10.56, 29.57], [-8.37, -8.21, 29.09], [-6.87, -8.91, 28.25], [-9.76, -9.09, 28.26], [-8.47, -11.29, 28.24], [-6.99, -10.56, 27.26], [-5.6, -8.21, 26.93], [-5.72, -9.77, 26.08], [-2.78, -0.27, 26.07], [-8.31, -9.87, 26.11], [-8.38, -8.22, 25.64], [-4.22, -1.15, 41.39], [-2.73, -1.93, 41.21], [-5.67, -2.0, 41.2], [-4.26, -4.19, 41.21], [-2.84, -3.5, 40.33], [-9.77, -10.56, 40.06], [-1.54, -2.76, 39.06], [-2.83, -4.96, 39.06], [-4.12, -2.75, 39.07], [-4.23, -1.13, 38.19], [-2.82, -3.49, 37.73], [-5.49, -1.86, 36.89], [-8.38, -11.47, 36.89], [-2.94, -1.86, 36.88], [-5.61, -3.49, 36.05], [-4.21, -1.13, 35.57], [-4.33, -2.76, 34.72], [-5.6, -0.22, 34.73], [-2.71, -5.12, 34.73], [-2.83, -3.49, 33.89], [-1.43, -1.14, 33.41], [-4.1, -4.22, 32.58], [-2.82, -2.04, 32.57], [-1.55, -4.21, 32.57], [-4.22, -1.14, 31.73], [-2.82, -3.49, 31.25], [-2.94, -0.41, 30.41], [-4.22, -2.58, 30.41], [-5.49, -0.41, 30.42], [-5.64, -3.47, 29.57], [-4.19, -1.14, 29.08], [-2.7, -1.87, 28.25], [-5.6, -2.06, 28.27], [-4.28, -4.37, 28.15], [-2.77, -3.46, 27.19], [-1.4, -1.09, 26.93], [-1.51, -2.67, 26.09], [-2.76, -5.01, 26.09], [-4.17, -2.8, 26.2], [-4.18, -1.2, 25.65]], "largest_force_eV_per_A": 0.037}, "notes_on_the_results": {"warnings": ["The joined cell has rearranged, moving an atom of Na in NaBr by 1.9 Å and an atom of Al in Al₂O₃ by 1.4 Å, and another search could end elsewhere."]}, "run_times": ["structure search with the learned potential PET-MAD and D3 (272 atoms): 940 s on 16 vCPUs (Intel Xeon).", "r²SCAN+rVV10 potentials and edges of a bulk crystal in our DFT code, 2 runs (2 to 10 atoms): 4 to 8 s each on 16 vCPUs (AMD EPYC).", "HSE06 band edges of a bulk crystal in our DFT code, 2 runs (2 to 10 atoms): 5 to 20 s each on 16 vCPUs (AMD EPYC, Intel Xeon).", "r²SCAN+rVV10 relaxation of a slab in our DFT code, 3 runs (72 to 272 atoms): 68 to 461 s each on 16 vCPUs (AMD EPYC, Intel Xeon).", "r²SCAN+rVV10 single point of a slab in our DFT code, 3 runs (72 to 272 atoms): 27 to 246 s each on 16 vCPUs (AMD EPYC, Intel Xeon)."]}